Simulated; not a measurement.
{"step": "Ni(cyclo[C(CHCH3)CHCHCHCH])* → Ni* + cyclo[C(CHCH3)CHCHCHCH]*", "face": "NiSi₂(111)", "method": "r²SCAN+rVV10 single points in two plane-wave PAW programs, our DFT code and VASP 6.6.1 (at 600 eV, mostly on its GW or hard potentials, with real-space projectors and from a rough start in RPBE), on a saddle and the minima on its two sides, as rev-vdW-DF2 made them from a learned potential's path. They share the slab of 108 atoms, the k-mesh and the smearing. Both values are without spin, so that they can be compared. rev-vdW-DF2 found no moment at the saddle, though r²SCAN may have a lower, magnetic state. The minima needn't be the lowest states of the reactants and products, and a star marks what is adsorbed. This tests the programs, and says nothing of the functional's own error.", "bonded": {"before": "Ni to 3 Ni and 4 Si; C to 1 Si (×2)", "top": "Ni to 3 Ni and 4 Si; C to 1 Si (×2)", "after": "Ni to 3 Ni and 4 Si; C to 1 Si (×2)"}, "top_above_the_minimum_before_it_eV": {"our DFT code": 0.06, "VASP": 0.067, "difference": "0.007 eV, of values near zero"}, "top_above_the_minimum_after_it_eV": {"our DFT code": 0.143, "VASP": 0.142, "difference": "0.001 eV, 0.7% of their mean size"}, "run_times": ["r²SCAN+rVV10 single point on a slab in our DFT code, with a search for lower electronic states, 3 runs (124 atoms): 178 to 746 s each on 16 vCPUs (AMD EPYC, Intel Xeon)."]}